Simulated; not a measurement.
{"formula": "Ta3CrAl2C", "space_group": "Fd-3m", "property": "Bader charges", "method": {"name": "r²SCAN, with Bader's analysis of the density", "program": "our DFT code", "known_error": "In our tests on over 100 crystals, our DFT code's and VASP's mean charges of an element differed by 0.01 e in the median, and by about 0.3 e at most, in perchlorates, where our DFT code's match a calculation with all the electrons."}, "notes": ["A Bader charge is not an oxidation state: in a salt it's usually smaller, and in an alloy it also counts how the atoms share the space.", "Our own script averages the atoms' charges, and gives any maximum of the density on a bond between two like atoms of a non-metal or metalloid to those atoms.", "Electrons between the atoms, as in an electride, count as an atom's unless the density has a maximum there.", "The values leave out spin–orbit coupling.", "The remaining notes are on the crystal's structure and ground state.", "r²SCAN can give a metal moments that are too large, or that the real one lacks, and can choose the wrong order."], "values": {"mean_charges_e": {"Ta": 0.84, "Cr": -1.17, "Al": 0.35, "C": -2.06}, "mean_basin_volumes_Å3": {"Ta": 15.7, "Cr": 17.5, "Al": 11.7, "C": 11.6}}, "structure": {"origin_choice": 2, "cell": {"a": 11.682}, "sites": [["Ta", "48f", 0.4323, 0.125, 0.125], ["Cr", "16c", 0, 0, 0], ["Al", "32e", 0.2096, 0.2096, 0.2096], ["C", "16d", 0.5, 0.5, 0.5]], "relaxed_in": "r²SCAN", "starting_structure": "a guess, made by putting other elements into another crystal's structure, and relaxing or resizing it with learned potentials"}, "ground_state": {"method": "r²SCAN", "program": "our DFT code", "energy_above_hull_meV_per_atom": 0, "magnetic_order": "ferromagnetic"}, "run_times": {"this_property": ["Our DFT code, r²SCAN single point with Bader charges (28 atoms, 6×6×6 k-mesh, spin-polarised): 91 s on 16 vCPUs (Intel Xeon)."]}}